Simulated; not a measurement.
{"subject": "Diffusion of Si along the Σ3 (112)[1-10] symmetric tilt boundary of Ir (fcc)", "series": ["Solutes and the host's own atoms diffusing along the Σ3 (112)[1-10] symmetric tilt boundary of Ir (fcc), in which the moving element changes", "Diffusion of Si along grain boundaries of Ir (fcc), in which the boundary changes", "Diffusion of Si along the Σ3 (112)[1-10] symmetric tilt boundary of metals, in which the host changes"], "method": "Plane-wave PAW r²SCAN, at a cutoff of 570 eV, with no spin–orbit coupling, zero-point energy, tunnelling or entropy. The periodic cell has 128 sites and one defect, 8.6 Å from its images. Its size is fixed, as are the atoms at its second boundary, 12.8 Å away. The perfect crystal's cell has 108 sites, and meshes that are about as dense. A learned potential proposed the defect's forms and the hops between them, some of several atoms at once, within about 4.5 Å of the boundary. An optimiser of ours then relaxed on r²SCAN's forces the forms that might be lowest, and the forms and saddles of the lowest routes, aiming at 0.03 eV/Å, on 5 k-points and with a Gaussian smearing of 0.25 eV. Those runs had no spin. It passed by those of the host's hops that the potential, corrected by the case's DFT results, put about 0.3 eV or more under their route's top. Hops in which atoms pass from site to site in a ring round the cell were left out. Each relaxed hop was traced from end to end, in steps that move no atom by more than about 1 Å, so a short one may have no points but its ends and its top. No frequencies were calculated. Each energy is a single point on 31 k-points, with a search for lower electronic states, extrapolated from a smearing of 0.15 eV. There the program solves a few k-points and interpolates to the rest, and the search's trials take a coarser mesh. The other methods are such single points on r²SCAN's deciding structures, on 31 k-points, scaled to their own volume of Ir: PBEsol (330 eV, lengths × 0.9959) and RPBE (330 eV, lengths × 1.011). Lengths, charges and moments are r²SCAN's. A route is a chain of hops that carries Si on without end, at least partly along the named direction, and its migration barrier is its highest point over that defect's lowest form. A guest and its vacancy or extra atom travel together, within about half the cell's width, so routes on which they part are left out. Each activation energy counts from the lowest state in its own cell, so where the boundary binds the mover it can have a higher one than the crystal and still carry more. An activation energy adds the cost of forming that defect from the lowest state of Si in the same cell, with the host's atoms taken from or given to the perfect crystal.", "known_errors": "In random cases without a gap, a second search, twice as hard and on another potential, changed the easiest direction's value by 0.03 eV on average (2% of the mean value), and by over 0.1 eV in 4 of 32, and the other direction's by 0.02 eV on average (1% of the mean value), and by over 0.1 eV in 3 of 32. In tests, mostly of metals' grain boundaries, a new search in a cell of about twice the area changed the easiest direction's value by 0.15 eV on average (8% of the mean value), and by over 0.1 eV in 7 of 12, and the other direction's by 0.13 eV on average (6% of the mean value), and by over 0.1 eV in 3 of 11. One ordered boundary or interface at 0 K isn't a real one, which is more disordered and has many routes.", "lab_check": "This sort missed its lab check, of activation energies in metals. Differences between guests in one metal were off by 0.41 eV, or 148% of their measured size. Differences between metals' self-diffusion were off by 0.50 eV, or 54% of their measured size. Most guests' measurements are of the triple product, which includes segregation, and were compared with the route's top over the guest in the perfect crystal. The median of three of our higher-energy boundaries stood for a polycrystal. Each was taken in its easiest direction, though a real polycrystal needs the harder ones too.", "clean_boundary": {"method": "r²SCAN", "crystal": "fcc", "sigma": 3, "disorientation_deg": 60.0, "energy_J_m2": 0.97, "excess_volume_A": 0.23, "work_of_separation_J_m2": 4.98, "roomiest_hole_radius_A": 2.07, "roomiest_hole_radius_in_the_bulk_A": 1.92, "repeat_in_coincidence_cells": 1, "found_by": "A search of 2,336 trials on interatomic potentials, ranked by the learned PET-MAD, varied the grains' slide, the boundary's number of atoms and its repeat, at the crystal's composition. r²SCAN relaxed the lowest candidates, and this is the lowest of those that ended soundly, or the simplest that ties with it."}, "doubts": ["Some of these results are doubtful; see the notes after them."], "in_the_perfect_crystal": [{"defect": "Si on a site", "searched": {"PET-MAD": {"starts": 5, "forms": 1}, "r²SCAN": {"forms": 1}}, "forms": [{"form": "A", "Si": {"neighbours_A": {"Ir": [2.7, 2.7, 2.7, 2.7, 2.7, 2.7, 2.7, 2.7, 2.7, 2.7, 2.7, 2.7]}, "next_atom_beyond_those_A": 3.84, "Voronoi_volume_A3": 13.9, "from_the_nearest_Ir_site_A": 0.0, "Bader_charge_e": 1.0}, "over_the_lowest_form_eV": {"r²SCAN": 0.0}}], "lowest_form_over_the_lowest_state_of_Si_here_eV": {"r²SCAN": 0.0, "PBEsol": 0.0, "RPBE": 0.0}}, {"defect": "Si in place of Ir, with one Ir vacancy", "searched": {"PET-MAD": {"starts": 20, "forms": 4, "paths": 8}, "r²SCAN": {"forms": 3, "paths": 2}}, "forms": [{"form": "A", "Si": {"neighbours_A": {"Ir": [2.57, 2.57, 2.57, 2.58, 2.7, 2.7, 2.81, 2.81, 2.81, 2.81, 2.9]}, "next_atom_beyond_those_A": 3.66, "Voronoi_volume_A3": 15.2, "from_the_nearest_Ir_site_A": 0.22, "Bader_charge_e": 1.0}, "emptiest_Ir_site_before_it_was_emptied": {"neighbours_A": {"Ir": [2.72, 2.72, 2.72, 2.72, 2.72, 2.72, 2.72, 2.72, 2.72, 2.72, 2.72, 2.72]}, "next_atom_beyond_those_A": 3.84, "Voronoi_volume_A3": 14.2}, "nearest_atom_to_that_site_now_A": 2.5, "Si_to_that_A": 2.5, "over_the_lowest_form_eV": {"r²SCAN": 0.0}}, {"form": "B", "Si": {"neighbours_A": {"Ir": [2.63, 2.63, 2.64, 2.64, 2.64, 2.7, 2.7, 2.76, 2.76, 2.76, 2.76, 2.85]}, "next_atom_beyond_those_A": 3.75, "Voronoi_volume_A3": 14.0, "from_the_nearest_Ir_site_A": 0.13, "Bader_charge_e": 1.02}, "emptiest_Ir_site_before_it_was_emptied": {"neighbours_A": {"Ir": [2.72, 2.72, 2.72, 2.72, 2.72, 2.72, 2.72, 2.72, 2.72, 2.72, 2.72, 2.72]}, "next_atom_beyond_those_A": 3.84, "Voronoi_volume_A3": 14.2}, "nearest_atom_to_that_site_now_A": 2.67, "Si_to_that_A": 5.31, "over_the_lowest_form_eV": {"r²SCAN": 0.09}}], "lowest_form_over_the_lowest_state_of_Si_here_eV": {"r²SCAN": 1.51, "PBEsol": 1.73, "RPBE": 1.41}, "main_hops": [{"hop": 1, "between_forms": ["A", "A"], "atoms_that_move_A": [["Si", 2.29]], "Si_at_the_top": {"neighbours_A": {"Ir": [2.34, 2.35, 2.35, 2.35]}, "next_atom_beyond_those_A": 3.0, "Voronoi_volume_A3": 17.0, "Bader_charge_e": 1.72}, "top_over_its_two_ends_eV": {"r²SCAN": [0.1, 0.1]}, "top_over_the_lowest_form_eV": {"r²SCAN": 0.1}}, {"hop": 2, "between_forms": ["A", "A"], "atoms_that_move_A": [["Ir", 2.63]], "Ir_at_the_top": {"neighbours_A": {"Si": [2.27], "Ir": [2.48, 2.53, 2.69, 2.69, 2.79]}, "next_atom_beyond_those_A": 3.23, "Voronoi_volume_A3": 17.8, "Bader_charge_e": -0.45}, "top_over_its_two_ends_eV": {"r²SCAN": [1.7, 1.7]}, "top_over_the_lowest_form_eV": {"r²SCAN": 1.7}}], "lowest_route_in_any_direction": {"hops_in_a_repeat": 4, "repeat_A": 2.72, "highest_hop": 2, "migration_barrier_eV": {"r²SCAN": 1.7, "PBEsol": 1.87, "RPBE": 1.57}}}, {"defect": "Si as an interstitial, or on a site beside an interstitial Ir atom", "not_calculated": "The learned potential put this defect's forms, and any routes that it found, over 1 eV above another's."}], "at_the_boundary": [{"defect": "Si on a site", "searched": {"PET-MAD": {"starts": 22, "forms": 6}, "r²SCAN": {"forms": 3}}, "forms": [{"form": "A", "Si": {"height_A": 1.36, "neighbours_A": {"Ir": [2.54, 2.54, 2.62, 2.62, 2.64, 2.64, 2.68, 2.69, 2.69, 2.79, 2.79]}, "next_atom_beyond_those_A": 3.74, "Voronoi_volume_A3": 13.8, "from_the_nearest_Ir_site_A": 0.02, "Bader_charge_e": 1.06}, "over_the_lowest_form_eV": {"r²SCAN": 0.0}}, {"form": "B", "Si": {"height_A": 0.6, "neighbours_A": {"Ir": [2.54, 2.54, 2.57, 2.62, 2.62, 2.69, 2.69, 2.76, 2.76, 2.93]}, "next_atom_beyond_those_A": 3.41, "Voronoi_volume_A3": 14.9, "from_the_nearest_Ir_site_A": 0.11, "Bader_charge_e": 1.02}, "over_the_lowest_form_eV": {"r²SCAN": 0.11}}], "lowest_form_over_the_lowest_state_of_Si_here_eV": {"r²SCAN": 0.0, "PBEsol": 0.0, "RPBE": 0.0}}, {"defect": "Si in place of Ir, with one Ir vacancy", "searched": {"PET-MAD": {"starts": 148, "forms": 146, "paths": 816}, "r²SCAN": {"forms": 14, "paths": 10, "further_tops_looked_at": 5}}, "forms": [{"form": "A", "Si": {"height_A": 1.36, "neighbours_A": {"Ir": [2.52, 2.52, 2.59, 2.6, 2.63, 2.65, 2.68, 2.71, 2.73, 2.75, 2.85]}, "next_atom_beyond_those_A": 3.77, "Voronoi_volume_A3": 13.8, "from_the_nearest_Ir_site_A": 0.03, "Bader_charge_e": 1.07}, "emptiest_Ir_site_before_it_was_emptied": {"height_A": 3.7, "neighbours_A": {"Ir": [2.69, 2.69, 2.69, 2.69, 2.7, 2.7, 2.7, 2.72, 2.72, 2.75, 2.75, 2.8]}, "next_atom_beyond_those_A": 3.77, "Voronoi_volume_A3": 14.2}, "nearest_atom_to_that_site_now_A": 2.56, "Si_to_that_A": 4.72, "over_the_lowest_form_eV": {"r²SCAN": 0.0}}, {"form": "B", "Si": {"height_A": 0.55, "neighbours_A": {"Ir": [2.55, 2.55, 2.56, 2.56, 2.62, 2.62, 2.77, 2.77, 2.77]}, "next_atom_beyond_those_A": 3.42, "Voronoi_volume_A3": 16.4, "from_the_nearest_Ir_site_A": 0.1, "Bader_charge_e": 1.02}, "emptiest_Ir_site_before_it_was_emptied": {"height_A": 2.01, "neighbours_A": {"Ir": [2.69, 2.69, 2.69, 2.72, 2.72, 2.72, 2.72, 2.74, 2.74, 2.77, 2.8]}, "next_atom_beyond_those_A": 3.81, "Voronoi_volume_A3": 15.3}, "nearest_atom_to_that_site_now_A": 2.63, "Si_to_that_A": 2.77, "over_the_lowest_form_eV": {"r²SCAN": 0.1}}, {"form": "C", "Si": {"height_A": 0.37, "neighbours_A": {"Ir": [2.36, 2.43, 2.44, 2.49, 2.77, 2.86]}, "next_atom_beyond_those_A": 3.2, "Voronoi_volume_A3": 17.4, "from_the_nearest_Ir_site_A": 1.2, "Bader_charge_e": 1.36}, "emptiest_Ir_site_before_it_was_emptied": {"height_A": 1.37, "neighbours_A": {"Ir": [2.62, 2.62, 2.67, 2.69, 2.69, 2.69, 2.69, 2.69, 2.69, 2.72, 2.72]}, "next_atom_beyond_those_A": 3.75, "Voronoi_volume_A3": 14.3}, "nearest_atom_to_that_site_now_A": 1.7, "Si_to_that_A": 1.7, "over_the_lowest_form_eV": {"r²SCAN": 0.38}}, {"form": "D", "Si": {"height_A": 1.31, "neighbours_A": {"Ir": [2.5, 2.54, 2.59, 2.6, 2.66, 2.67, 2.68, 2.71, 2.71, 2.78, 2.79]}, "next_atom_beyond_those_A": 3.78, "Voronoi_volume_A3": 13.8, "from_the_nearest_Ir_site_A": 0.06, "Bader_charge_e": 1.07}, "emptiest_Ir_site_before_it_was_emptied": {"height_A": 2.01, "neighbours_A": {"Ir": [2.69, 2.69, 2.69, 2.72, 2.72, 2.72, 2.72, 2.74, 2.74, 2.77, 2.8]}, "next_atom_beyond_those_A": 3.81, "Voronoi_volume_A3": 15.3}, "nearest_atom_to_that_site_now_A": 2.65, "Si_to_that_A": 3.74, "over_the_lowest_form_eV": {"r²SCAN": 0.47}}, {"form": "E", "Si": {"height_A": 1.01, "neighbours_A": {"Ir": [2.3, 2.38, 2.4, 2.41, 2.56, 2.58]}, "next_atom_beyond_those_A": 3.06, "Voronoi_volume_A3": 15.5, "from_the_nearest_Ir_site_A": 1.46, "Bader_charge_e": 1.83}, "emptiest_Ir_site_before_it_was_emptied": {"height_A": 0.54, "neighbours_A": {"Ir": [2.62, 2.62, 2.67, 2.67, 2.69, 2.69, 2.69, 2.72, 2.72, 2.77]}, "next_atom_beyond_those_A": 3.5, "Voronoi_volume_A3": 15.2}, "nearest_atom_to_that_site_now_A": 1.72, "Si_to_that_A": 1.72, "host_atoms_well_off_their_sites": 1, "over_the_lowest_form_eV": {"r²SCAN": 0.79}}, {"form": "F", "Si": {"height_A": 0.52, "neighbours_A": {"Ir": [2.52, 2.54, 2.56, 2.6, 2.6, 2.61, 2.64, 2.71, 2.86, 2.9]}, "next_atom_beyond_those_A": 3.39, "Voronoi_volume_A3": 14.7, "from_the_nearest_Ir_site_A": 0.18, "Bader_charge_e": 1.13}, "emptiest_Ir_site_before_it_was_emptied": {"height_A": 2.01, "neighbours_A": {"Ir": [2.69, 2.69, 2.69, 2.72, 2.72, 2.72, 2.72, 2.74, 2.74, 2.77, 2.8]}, "next_atom_beyond_those_A": 3.81, "Voronoi_volume_A3": 15.3}, "nearest_atom_to_that_site_now_A": 1.66, "Si_to_that_A": 4.0, "host_atoms_well_off_their_sites": 1, "over_the_lowest_form_eV": {"r²SCAN": 1.1}}], "lowest_form_over_the_lowest_state_of_Si_here_eV": {"r²SCAN": 1.34, "PBEsol": 1.6, "RPBE": 1.29}, "main_hops": [{"hop": 1, "between_forms": ["one that isn't listed", "one that isn't listed"], "atoms_that_move_A": [["Ir", 2.73]], "Ir_at_the_top": {"height_A": 0.81, "neighbours_A": {"Ir": [2.56, 2.57, 2.59, 2.62, 2.7, 2.84], "Si": [2.84]}, "next_atom_beyond_those_A": 3.13, "Voronoi_volume_A3": 18.1, "Bader_charge_e": -0.0}, "top_over_the_lowest_form_eV": {"r²SCAN": 1.27}}, {"hop": 2, "between_forms": ["E", "F"], "atoms_that_move_A": [["Si", 1.79]], "Si_at_the_top": {"height_A": 0.8, "neighbours_A": {"Ir": [2.32, 2.36, 2.38, 2.6, 2.65, 2.76]}, "next_atom_beyond_those_A": 3.02, "Voronoi_volume_A3": 15.8, "Bader_charge_e": 1.62}, "top_over_its_two_ends_eV": {"r²SCAN": [0.54, 0.23]}, "top_over_the_lowest_form_eV": {"r²SCAN": 1.33}}, {"hop": 3, "between_forms": ["F", "one that isn't listed"], "atoms_that_move_A": [["Ir", 1.45]], "Ir_at_the_top": {"height_A": 1.52, "neighbours_A": {"Ir": [2.53, 2.67, 2.69, 2.87, 2.88, 2.91, 2.93], "Si": [2.53]}, "next_atom_beyond_those_A": 3.22, "Voronoi_volume_A3": 18.3, "Bader_charge_e": -0.14}, "top_over_the_lowest_form_eV": {"r²SCAN": 1.34}}, {"hop": 4, "between_forms": ["D", "C"], "atoms_that_move_A": [["Ir", 2.72], ["Si", 1.65]], "Si_at_the_top": {"height_A": 1.13, "neighbours_A": {"Ir": [2.43, 2.5, 2.57, 2.57, 2.6, 2.63, 2.7, 2.94, 2.95, 2.99, 3.11]}, "next_atom_beyond_those_A": 3.54, "Voronoi_volume_A3": 14.7, "Bader_charge_e": 1.14}, "top_over_its_two_ends_eV": {"r²SCAN": [1.02, 1.11]}, "top_over_the_lowest_form_eV": {"r²SCAN": 1.48}}], "lowest_route_along_[1-10]": {"hops_in_a_repeat": 9, "repeat_A": {"[1-10]": 2.72, "[11-1]": 0.0}, "highest_hop": 3, "migration_barrier_eV": {"r²SCAN": 1.34, "PBEsol": 1.44, "RPBE": 1.19}}, "lowest_route_along_[11-1]": {"hops_in_a_repeat": 12, "repeat_A": {"[1-10]": 0.0, "[11-1]": 6.66}, "highest_hop": 4, "migration_barrier_eV": {"r²SCAN": 1.48, "PBEsol": 1.39, "RPBE": 1.28}}}, {"defect": "Si as an interstitial, or on a site beside an interstitial Ir atom", "searched": {"PET-MAD": {"starts": 141, "forms": 32, "paths": 131}, "r²SCAN": {"forms": 5, "paths": 6}}, "forms": [{"form": "A", "Si": {"height_A": 0.49, "neighbours_A": {"Ir": [2.24, 2.25, 2.25, 2.36, 2.36, 2.41, 2.41]}, "next_atom_beyond_those_A": 2.77, "Voronoi_volume_A3": 11.1, "from_the_nearest_Ir_site_A": 2.0, "Bader_charge_e": 2.15}, "over_the_lowest_form_eV": {"r²SCAN": 0.0}}, {"form": "B", "Si": {"height_A": 1.81, "neighbours_A": {"Ir": [2.23, 2.33, 2.34, 2.36, 2.41]}, "next_atom_beyond_those_A": 2.77, "Voronoi_volume_A3": 12.5, "from_the_nearest_Ir_site_A": 0.6, "Bader_charge_e": 2.02}, "Ir_atom_farthest_off_a_site": {"height_A": 0.07, "neighbours_A": {"Si": [2.23], "Ir": [2.43, 2.47, 2.56, 2.59, 2.68, 2.73, 2.75, 2.9]}, "next_atom_beyond_those_A": 3.08, "Voronoi_volume_A3": 13.5, "from_the_nearest_Ir_site_A": 1.63}, "Si_to_that_A": 2.23, "host_atoms_well_off_their_sites": 1, "over_the_lowest_form_eV": {"r²SCAN": 1.84}}, {"form": "C", "Si": {"height_A": 1.19, "neighbours_A": {"Ir": [2.29, 2.32, 2.47, 2.5, 2.56, 2.57, 2.6, 2.73]}, "next_atom_beyond_those_A": 2.97, "Voronoi_volume_A3": 13.0, "from_the_nearest_Ir_site_A": 0.35, "Bader_charge_e": 1.67}, "Ir_atom_farthest_off_a_site": {"height_A": 0.81, "neighbours_A": {"Ir": [2.37, 2.39, 2.48, 2.49, 2.51, 2.59, 2.66, 2.67, 2.76]}, "next_atom_beyond_those_A": 3.33, "Voronoi_volume_A3": 13.2, "from_the_nearest_Ir_site_A": 1.62}, "Si_to_that_A": 3.87, "host_atoms_well_off_their_sites": 2, "over_the_lowest_form_eV": {"r²SCAN": 3.0}}], "lowest_form_over_the_lowest_state_of_Si_here_eV": {"r²SCAN": 0.68, "PBEsol": 0.86, "RPBE": 0.61}, "main_hops": [{"hop": 1, "between_forms": ["A", "A"], "atoms_that_move_A": [["Si", 2.71]], "Si_at_the_top": {"height_A": 0.36, "neighbours_A": {"Ir": [2.15, 2.21, 2.24, 2.34, 2.34]}, "next_atom_beyond_those_A": 3.2, "Voronoi_volume_A3": 13.2, "Bader_charge_e": 2.21}, "top_over_its_two_ends_eV": {"r²SCAN": [1.68, 1.68]}, "top_over_the_lowest_form_eV": {"r²SCAN": 1.68}}, {"hop": 2, "between_forms": ["A", "C"], "atoms_that_move_A": [["Ir", 1.78], ["Si", 1.77], ["Ir", 1.64]], "Si_at_the_top": {"height_A": 0.53, "neighbours_A": {"Ir": [2.23, 2.27, 2.33, 2.34, 2.4]}, "next_atom_beyond_those_A": 2.81, "Voronoi_volume_A3": 13.0, "Bader_charge_e": 2.07}, "top_over_its_two_ends_eV": {"r²SCAN": [3.15, 0.15]}, "top_over_the_lowest_form_eV": {"r²SCAN": 3.15}}, {"hop": 3, "between_forms": ["C", "B"], "atoms_that_move_A": [["Ir", 2.17], ["Ir", 2.16], ["Ir", 0.9], ["Si", 0.9], ["Ir", 0.82]], "Si_at_the_top": {"height_A": 1.51, "neighbours_A": {"Ir": [2.39, 2.49, 2.5, 2.51, 2.52, 2.56, 2.69, 2.76, 2.76, 2.77, 2.98]}, "next_atom_beyond_those_A": 3.55, "Voronoi_volume_A3": 13.0, "Bader_charge_e": 1.43}, "top_over_its_two_ends_eV": {"r²SCAN": [0.22, 1.39]}, "top_over_the_lowest_form_eV": {"r²SCAN": 3.22}}], "lowest_route_along_[1-10]": {"hops_in_a_repeat": 1, "repeat_A": {"[1-10]": 2.72, "[11-1]": 0.0}, "highest_hop": 1, "migration_barrier_eV": {"r²SCAN": 1.68, "PBEsol": 1.64, "RPBE": 1.49}}, "lowest_route_along_[11-1]": {"hops_in_a_repeat": 10, "repeat_A": {"[1-10]": 0.0, "[11-1]": 6.66}, "highest_hop": 3, "migration_barrier_eV": {"r²SCAN": 3.22, "PBEsol": 3.28, "RPBE": 2.95}}}], "result": {"in the perfect crystal": {"carried_in_r²SCAN_by": "Si in place of Ir, with one Ir vacancy", "activation_energy_eV": {"r²SCAN": 3.21, "PBEsol": 3.6, "RPBE": 2.99}}, "along [1-10]": {"carried_in_r²SCAN_by": "Si as an interstitial, or on a site beside an interstitial Ir atom", "activation_energy_eV": {"r²SCAN": 2.36, "PBEsol": 2.49, "RPBE": 2.1}}, "along [11-1]": {"carried_in_r²SCAN_by": "Si in place of Ir, with one Ir vacancy", "activation_energy_eV": {"r²SCAN": 2.82, "PBEsol": 3.0, "RPBE": 2.57}}, "segregation_energy_eV_negative_if_bound": {"r²SCAN": -0.5, "PBEsol": -0.5, "RPBE": -0.48}, "easiest_top_over_the_lowest_state_in_the_perfect_crystal_eV": {"r²SCAN": 1.86, "PBEsol": 1.99, "RPBE": 1.63}, "easiest_direction_less_the_perfect_crystal_eV": {"r²SCAN": -0.85, "PBEsol": -1.11, "RPBE": -0.88}, "agreement": "The methods agree on the sign. In r²SCAN, PBEsol and RPBE the activation energy is lower along the boundary. They span 0.26 eV, or 23% of the largest.", "with_the_segregation_energy_counted": {"about": "That difference plus the segregation energy is the change in the activation energy of the flux of Si, while it's dilute and in equilibrium with the perfect crystal. A strongly bound one soon fills its sites, and then gains less.", "easiest_direction_less_the_perfect_crystal_eV": {"r²SCAN": -1.35, "PBEsol": -1.61, "RPBE": -1.36}, "agreement": "The methods agree on the sign. In r²SCAN, PBEsol and RPBE that flux has a lower activation energy along the boundary. They span 0.26 eV, or 16% of the largest."}, "log10_rates": {"about": "The common logarithm of (kT/h) exp(−E/kT), per second, with that activation energy as E. The prefactor is assumed, and entropies and correlation are left out, so it may be off by a few powers of ten.", "at_100_C": {"easiest direction": {"r²SCAN": -19.0, "PBEsol": -20.7, "RPBE": -15.5, "spread": 5.2}, "perfect crystal": {"r²SCAN": -30.5, "PBEsol": -35.7, "RPBE": -27.5, "spread": 8.2}}, "at_400_C": {"easiest direction": {"r²SCAN": -4.5, "PBEsol": -5.5, "RPBE": -2.6, "spread": 2.9}, "perfect crystal": {"r²SCAN": -10.9, "PBEsol": -13.8, "RPBE": -9.2, "spread": 4.6}}}}, "structures": {"of": "Si as an interstitial, or on a site beside an interstitial Ir atom, at the boundary, relaxed in r²SCAN", "cell_A": [[5.4376, 6.6597, 0.0], [-5.4376, 6.6597, 0.0], [0.0, 0.0, 25.5687]], "boundary_at_z_A": 12.78, "symbols": "Ir Ir Ir Ir Ir Ir Ir Ir Ir Ir Ir Ir Ir Ir Ir Ir Ir Ir Ir Ir Ir Ir Ir Ir Ir Ir Ir Ir Ir Ir Ir Ir Ir Ir Ir Ir Ir Ir Ir Ir Ir Ir Ir Ir Ir Ir Ir Ir Ir Ir Ir Ir Ir Ir Ir Ir Ir Ir Ir Ir Ir Ir Ir Ir Ir Ir Ir Ir Ir Ir Ir Ir Ir Ir Ir Ir Ir Ir Ir Ir Ir Ir Ir Ir Ir Ir Ir Ir Ir Ir Ir Ir Ir Ir Ir Ir Ir Ir Ir Ir Ir Ir Ir Ir Ir Ir Ir Ir Ir Ir Ir Ir Ir Ir Ir Ir Ir Ir Ir Ir Ir Ir Ir Ir Ir Ir Ir Ir Si", "lowest_form_A": [[-0.68, 8.27, 0.54], [-2.04, 12.76, 1.37], [-2.04, 9.43, 24.2], [-0.68, 11.6, 25.03], [2.04, 1.61, 0.54], [0.68, 6.1, 1.37], [0.68, 2.77, 24.2], [2.04, 4.94, 25.03], [2.04, 8.27, 0.54], [0.68, 12.76, 1.37], [0.68, 9.43, 24.2], [2.04, 11.6, 25.03], [4.76, 8.27, 0.54], [3.4, 12.76, 1.37], [3.4, 9.43, 24.2], [4.76, 11.6, 25.03], [-0.68, 10.52, 2.0], [-2.04, 8.33, 2.83], [-0.68, 12.76, 3.68], [-2.04, 10.54, 4.37], [-0.68, 8.33, 5.2], [-2.03, 12.78, 5.99], [-0.68, 10.55, 6.72], [-2.04, 8.34, 7.55], [-0.68, 12.79, 8.35], [-2.04, 10.56, 9.06], [-0.68, 8.37, 9.91], [-2.03, 12.8, 10.75], [-0.68, 10.59, 11.39], [-2.08, 8.46, 12.3], [-2.04, 11.71, 13.34], [-0.68, 7.35, 14.36], [-2.06, 9.49, 14.84], [-0.68, 11.67, 15.66], [-2.06, 7.22, 16.55], [-0.68, 9.45, 17.22], [-2.04, 11.65, 18.03], [-0.68, 7.21, 18.86], [-2.04, 9.44, 19.56], [-0.68, 11.66, 20.38], [-2.04, 7.21, 21.2], [-0.68, 9.42, 21.89], [-2.04, 11.65, 22.74], [-0.68, 7.19, 23.57], [2.04, 3.86, 2.0], [0.68, 1.67, 2.83], [2.04, 6.1, 3.68], [0.68, 3.88, 4.38], [2.04, 1.67, 5.2], [0.68, 6.12, 6.0], [2.04, 3.88, 6.72], [0.68, 1.68, 7.54], [2.06, 6.13, 8.3], [0.68, 3.91, 9.05], [2.02, 1.68, 9.9], [0.78, 6.08, 10.63], [2.06, 3.9, 11.37], [0.68, 1.73, 12.24], [0.76, 4.96, 13.36], [2.02, 0.57, 14.2], [0.67, 2.78, 14.85], [2.03, 5.0, 15.67], [0.68, 0.56, 16.52], [2.04, 2.79, 17.22], [0.68, 5.0, 18.03], [2.03, 0.55, 18.86], [0.68, 2.78, 19.56], [2.04, 5.0, 20.38], [0.68, 0.55, 21.2], [2.04, 2.76, 21.89], [0.68, 5.0, 22.74], [2.04, 0.53, 23.58], [2.04, 10.52, 2.0], [0.68, 8.33, 2.83], [2.04, 12.76, 3.68], [0.68, 10.54, 4.37], [2.04, 8.33, 5.2], [0.67, 12.78, 5.99], [2.04, 10.54, 6.72], [0.67, 8.34, 7.55], [2.02, 12.79, 8.3], [0.67, 10.56, 9.06], [2.05, 8.34, 9.9], [0.67, 12.8, 10.75], [2.01, 10.56, 11.37], [0.71, 8.46, 12.29], [0.67, 11.71, 13.34], [2.05, 7.23, 14.2], [0.7, 9.49, 14.84], [2.04, 11.66, 15.67], [0.7, 7.22, 16.55], [2.04, 9.45, 17.22], [0.67, 11.65, 18.03], [2.05, 7.21, 18.86], [0.68, 9.44, 19.56], [2.04, 11.66, 20.38], [0.68, 7.21, 21.2], [2.04, 9.42, 21.89], [0.68, 11.65, 22.74], [2.04, 7.19, 23.58], [4.76, 10.52, 2.0], [3.4, 8.33, 2.83], [4.76, 12.76, 3.68], [3.4, 10.54, 4.38], [4.76, 8.33, 5.2], [3.39, 12.78, 6.0], [4.76, 10.54, 6.72], [3.4, 8.34, 7.54], [4.76, 12.79, 8.32], [3.39, 10.57, 9.05], [4.75, 8.33, 9.93], [3.29, 12.74, 10.63], [4.76, 10.53, 11.39], [3.39, 8.39, 12.24], [3.31, 11.62, 13.36], [4.76, 7.22, 14.17], [3.4, 9.44, 14.85], [4.76, 11.65, 15.69], [3.4, 7.22, 16.52], [4.76, 9.44, 17.22], [3.39, 11.66, 18.03], [4.76, 7.21, 18.85], [3.4, 9.44, 19.56], [4.76, 11.66, 20.37], [3.4, 7.21, 21.2], [4.76, 9.43, 21.89], [3.4, 11.65, 22.74], [4.76, 7.19, 23.58], [-0.68, 6.49, 12.29]], "top_of_the_easiest_route_A": [[-0.68, 8.27, 0.54], [-2.04, 12.76, 1.37], [-2.04, 9.43, 24.2], [-0.68, 11.6, 25.03], [2.04, 1.61, 0.54], [0.68, 6.1, 1.37], [0.68, 2.77, 24.2], [2.04, 4.94, 25.03], [2.04, 8.27, 0.54], [0.68, 12.76, 1.37], [0.68, 9.43, 24.2], [2.04, 11.6, 25.03], [4.76, 8.27, 0.54], [3.4, 12.76, 1.37], [3.4, 9.43, 24.2], [4.76, 11.6, 25.03], [-0.68, 10.52, 1.99], [-2.04, 8.34, 2.82], [-0.69, 12.77, 3.67], [-2.04, 10.55, 4.36], [-0.68, 8.35, 5.19], [-2.04, 12.79, 6.0], [-0.68, 10.57, 6.7], [-2.04, 8.37, 7.54], [-0.68, 12.83, 8.35], [-2.04, 10.61, 9.04], [-0.69, 8.41, 9.91], [-2.04, 12.88, 10.77], [-0.64, 10.68, 11.32], [-2.04, 8.92, 12.48], [-2.04, 11.7, 13.34], [-0.65, 7.24, 14.23], [-2.04, 9.47, 14.96], [-0.68, 11.65, 15.67], [-2.04, 7.22, 16.53], [-0.67, 9.43, 17.25], [-2.04, 11.63, 18.05], [-0.68, 7.19, 18.86], [-2.04, 9.42, 19.58], [-0.68, 11.64, 20.39], [-2.04, 7.2, 21.2], [-0.68, 9.41, 21.9], [-2.04, 11.65, 22.74], [-0.68, 7.19, 23.58], [2.04, 3.86, 1.99], [0.68, 1.67, 2.83], [2.05, 6.11, 3.67], [0.68, 3.9, 4.36], [2.04, 1.69, 5.19], [0.7, 6.14, 5.97], [2.04, 3.91, 6.7], [0.68, 1.71, 7.54], [2.04, 6.17, 8.35], [0.68, 3.95, 9.02], [2.04, 1.75, 9.91], [0.64, 6.22, 10.76], [1.99, 4.02, 11.32], [0.68, 1.81, 12.25], [0.67, 5.01, 13.35], [2.0, 0.58, 14.23], [0.67, 2.77, 14.84], [2.03, 4.99, 15.66], [0.66, 0.53, 16.54], [2.03, 2.77, 17.24], [0.68, 4.97, 18.05], [2.04, 0.53, 18.86], [0.68, 2.76, 19.59], [2.04, 4.98, 20.39], [0.68, 0.54, 21.2], [2.04, 2.75, 21.9], [0.68, 4.99, 22.74], [2.04, 0.53, 23.58], [2.04, 10.52, 1.99], [0.68, 8.33, 2.83], [2.04, 12.77, 3.68], [0.68, 10.56, 4.36], [2.04, 8.35, 5.2], [0.66, 12.8, 5.97], [2.04, 10.57, 6.69], [0.68, 8.37, 7.54], [1.99, 12.82, 8.25], [0.68, 10.61, 9.02], [2.03, 8.38, 9.93], [0.71, 12.88, 10.76], [2.03, 10.61, 11.35], [0.68, 8.47, 12.25], [0.69, 11.67, 13.35], [2.03, 7.2, 14.16], [0.69, 9.43, 14.85], [2.03, 11.62, 15.71], [0.7, 7.19, 16.54], [2.03, 9.41, 17.25], [0.67, 11.63, 18.05], [2.04, 7.19, 18.86], [0.68, 9.43, 19.59], [2.04, 11.64, 20.38], [0.68, 7.2, 21.2], [2.04, 9.41, 21.9], [0.68, 11.65, 22.74], [2.04, 7.19, 23.58], [4.76, 10.52, 1.99], [3.4, 8.33, 2.83], [4.76, 12.77, 3.68], [3.4, 10.56, 4.35], [4.76, 8.35, 5.2], [3.4, 12.81, 5.98], [4.76, 10.57, 6.69], [3.4, 8.35, 7.53], [4.8, 12.82, 8.25], [3.4, 10.55, 9.0], [4.76, 8.38, 9.93], [3.4, 12.73, 10.37], [4.76, 10.61, 11.36], [3.4, 8.46, 12.26], [3.39, 11.38, 13.45], [4.76, 7.2, 14.16], [3.4, 9.32, 14.97], [4.76, 11.62, 15.71], [3.4, 7.18, 16.52], [4.76, 9.41, 17.25], [3.4, 11.64, 18.04], [4.75, 7.19, 18.86], [3.4, 9.43, 19.58], [4.76, 11.64, 20.38], [3.4, 7.2, 21.2], [4.76, 9.41, 21.9], [3.4, 11.65, 22.74], [4.76, 7.19, 23.58], [-2.04, 6.71, 12.43]]}, "notes_on_the_results": {"doubts": ["For Si as an interstitial, or on a site beside an interstitial Ir atom, at the boundary: its highest hop along [11-1] moves 5 atoms at once, by 7.0 Å in all, in a cell only 8.6 Å wide, so its barrier may depend on that width."]}, "run_times": ["search for forms and paths on the learned potential PET-MAD, 16 runs (107 to 129 atoms): 2 to 817 s each on 8 vCPUs (AMD EPYC, Intel Xeon).", "search for forms and paths on the learned potential PET-MAD, 2 runs (127 to 129 atoms): 1,420 to 2,824 s each on 16 vCPUs (Intel Xeon).", "force constants on the learned potential PET-MAD, from which DFT's optimiser starts, 15 runs (127 to 129 atoms): 34 to 201 s each on 8 vCPUs (AMD EPYC, Intel Xeon).", "r²SCAN relaxations of forms, paths and saddles in the DFT code, 18 runs (127 to 129 atoms): 13 to 153 s each on one H100.", "r²SCAN single point, with a search for lower electronic states, in the DFT code, 19 runs (108 to 129 atoms): 43 to 65 s each on one H100.", "PBEsol stresses of the perfect crystal, for its lattice, in the DFT code (1 atoms): 5 s on 16 vCPUs (AMD EPYC).", "PBEsol single point, with a search for lower electronic states, in the DFT code, 8 runs (127 to 129 atoms): 20 to 28 s each on one H100.", "RPBE stresses of the perfect crystal, for its lattice, in the DFT code (1 atoms): 5 s on 16 vCPUs (AMD EPYC).", "RPBE single point, with a search for lower electronic states, in the DFT code, 8 runs (127 to 129 atoms): 20 to 33 s each on one H100.", "r²SCAN single point, with a search for lower electronic states, in the DFT code, 2 runs (108 to 128 atoms): 49 to 52 s each on one H200.", "PBEsol single point, with a search for lower electronic states, in the DFT code (128 atoms): 22 s on one H200.", "RPBE single point, with a search for lower electronic states, in the DFT code (128 atoms): 20 s on one H200.", "r²SCAN relaxations of forms, paths and saddles in the DFT code, 5 runs (107 to 108 atoms): 547 to 1,290 s each on 8 vCPUs (AMD EPYC, Intel Xeon).", "PBEsol single point, with a search for lower electronic states, in the DFT code, 4 runs (107 to 108 atoms): 218 to 310 s each on 8 vCPUs (AMD EPYC, AMD EPYC 9755, Intel Xeon, Intel Xeon 6975P-C).", "RPBE single point, with a search for lower electronic states, in the DFT code, 4 runs (107 to 108 atoms): 169 to 258 s each on 8 vCPUs (AMD EPYC, AMD EPYC 9755).", "r²SCAN single point, with a search for lower electronic states, in the DFT code, 4 runs (107 atoms): 375 to 404 s each on 16 vCPUs (AMD EPYC)."]}